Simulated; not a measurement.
{"title": "Ordered monolayers of R–NH₂ (R = octadecyl) on bare Pt(111)", "method": "Plane-wave PAW DFT in VASP 6.6.1, at 0 K with no vibrations. rev-vdW-DF2 relaxed the structures, and r²SCAN+rVV10, optB88-vdW and BEEF-vdW are single points on those. The three vdW-DFs use VASP's recommended PAW datasets at 500 eV, and r²SCAN+rVV10 harder ones at 600 eV. The single points have real-space projectors, a dipole correction and on a metal a finer mesh of k-points than the relaxations. Smearing is Gaussian, of 0.15 eV on a metal and otherwise 0.03, and energies are extrapolated to none. At each density, rigid molecules with extended chains were packed from random starts, the learned potential PET-MAD-S with D3 relaxed and varied the best of those, and DFT relaxed the lowest few. The free molecule is the lowest of up to four conformers, with its chain extended.", "known_errors": "This kind of calculation missed our marks against measured monolayers, each of which was compared at its measured density, or else at the one with the lowest energy per molecule. For 33 layers the change of work function was off by 0.5 to 0.6 eV (69 to 87%, by the functional), mostly too negative, which is about as poor as guessing one value. Only 8 of those were measured from a clean face, and there rev-vdW-DF2 was off by 0.4 eV (56%). The tilts of 22 were off by 23° (109%), mostly too large. The thicknesses of 13 were off by 18%, and the densities of 18 by 19%, both mostly too small. The energies are unchecked. A second, harder search of 55 random layers found a packing over 0.1 eV lower for 3 of them, by up to 0.3 eV (16%). It moved their changes of work function, which depend strongly on the packing, by about 0.14 eV (12%) on average, and by up to 1.6 eV. Finer k-points moved 16 layers' energies by at most 0.02 eV (0.3% on average). The layer is a perfect crystal with at most three molecules in its cell, on a flat face. So small a cell can space the heads unevenly, which overstates a layer's crowding. A real layer has disordered chains, domains and pinholes, and may rebuild the face, as thiolates do on Cu, Ag and Au by binding adatoms. The search started from the stated form of the head, with acidic protons free to move, so another form may be lower. No barrier to forming the layer, or to its falling apart, was calculated. The energies leave out the entropy that a gas loses on binding, and any solvent, so they don't by themselves say which density forms. ", "face": {"name": "bare Pt(111)", "made": "The slab was cut from the bulk crystal, with 4 atomic layers. The lowest 2 are held at the bulk's places. It keeps the lattice constants of r²SCAN+rVV10, and was relaxed again in each layer's own cell."}, "molecule": {"formula": "C₁₈H₃₉N", "smiles": "NCCCCCCCCCCCCCCCCCC", "R": "octadecyl"}, "equation": "R–NH₂ → RNH₂*", "notation": "* marks what is on the face, and a negative energy is downhill from the clean face and the gas. A tilt is from the face's normal, and the thickness runs from the clean face's highest atom to each molecule's highest, both other than H, and is averaged over the cell's molecules. The change of work function is that of the vacuum level over the face, against that under the slab.", "layers": [{"molecules_per_nm²": 5.0, "area_per_molecule_Å²": 20.0, "molecules_in_the_cell": 1, "k_points": "10×10", "energy_of_the_equation_per_molecule_eV": {"rev-vdW-DF2": -2.31, "r²SCAN+rVV10": -2.48, "optB88-vdW": -2.91, "BEEF-vdW": -1.42}, "energy_per_area_in_rev-vdW-DF2_eV_per_nm²": -11.5, "change_of_work_function_eV": {"rev-vdW-DF2": -3.7, "r²SCAN+rVV10": -3.75, "optB88-vdW": -3.66, "BEEF-vdW": -3.6}, "work_function_of_the_clean_slab_eV": {"rev-vdW-DF2": 5.99, "r²SCAN+rVV10": 5.84, "optB88-vdW": 5.99, "BEEF-vdW": 5.92}, "tilt_of_each_tail_degrees": [33], "thickness_Å": 21.7, "gauche_bonds_within_the_cell's_tails": 0, "each_molecule's_bonds_to_the_face_Å": ["N–Pt 2.17"], "packings_relaxed_with_the_potential": 63, "DFT's_other_packings_above_it_eV_per_molecule": [0.0, 0.0]}, {"molecules_per_nm²": 4.28, "area_per_molecule_Å²": 23.4, "molecules_in_the_cell": 2, "k_points": "4×9", "energy_of_the_equation_per_molecule_eV": {"rev-vdW-DF2": -2.48, "r²SCAN+rVV10": -2.62, "optB88-vdW": -3.07, "BEEF-vdW": -1.78}, "energy_per_area_in_rev-vdW-DF2_eV_per_nm²": -10.6, "change_of_work_function_eV": {"rev-vdW-DF2": -3.42, "r²SCAN+rVV10": -3.47, "optB88-vdW": -3.39, "BEEF-vdW": -3.35}, "work_function_of_the_clean_slab_eV": {"rev-vdW-DF2": 5.98, "r²SCAN+rVV10": 5.84, "optB88-vdW": 5.98, "BEEF-vdW": 5.92}, "tilt_of_each_tail_degrees": [41, 40], "thickness_Å": 19.6, "gauche_bonds_within_the_cell's_tails": 0, "each_molecule's_bonds_to_the_face_Å": ["N–Pt 2.17", "N–Pt 2.18"], "packings_relaxed_with_the_potential": 80, "DFT's_other_packings_above_it_eV_per_molecule": [0.01, 0.03]}, {"molecules_per_nm²": 3.75, "area_per_molecule_Å²": 26.7, "molecules_in_the_cell": 1, "k_points": "8×9", "energy_of_the_equation_per_molecule_eV": {"rev-vdW-DF2": -2.59, "r²SCAN+rVV10": -2.76, "optB88-vdW": -3.17, "BEEF-vdW": -1.86}, "energy_per_area_in_rev-vdW-DF2_eV_per_nm²": -9.7, "change_of_work_function_eV": {"rev-vdW-DF2": -3.16, "r²SCAN+rVV10": -3.2, "optB88-vdW": -3.15, "BEEF-vdW": -3.09}, "work_function_of_the_clean_slab_eV": {"rev-vdW-DF2": 5.99, "r²SCAN+rVV10": 5.84, "optB88-vdW": 6.0, "BEEF-vdW": 5.93}, "tilt_of_each_tail_degrees": [48], "thickness_Å": 17.2, "gauche_bonds_within_the_cell's_tails": 0, "each_molecule's_bonds_to_the_face_Å": ["N–Pt 2.15"], "packings_relaxed_with_the_potential": 79, "DFT's_other_packings_above_it_eV_per_molecule": [0.0, 0.01]}], "between_the_densities": {"molecules_per_nm²_with_the_lowest_energy_per_molecule": {"rev-vdW-DF2": 3.75, "r²SCAN+rVV10": 3.75, "optB88-vdW": 3.75, "BEEF-vdW": 3.75}, "one_density_is_within_0.05_eV_of_the_lowest_in_every_method": true, "energy_of_each_added_molecule_eV": {"from 3.75 to 4.28 per nm²": {"rev-vdW-DF2": -1.7, "r²SCAN+rVV10": -1.6, "optB88-vdW": -2.3, "BEEF-vdW": -1.3}, "from 4.28 to 5.00 per nm²": {"rev-vdW-DF2": -1.3, "r²SCAN+rVV10": -1.7, "optB88-vdW": -2.0, "BEEF-vdW": 0.7}}, "note": "An added molecule's energy is a small difference between two layers, which magnifies their errors several times."}, "structure_of_one_layer": {"molecules_per_nm²": 5.0, "cell_Å": [[-4.163, 2.404, 0.0], [0.0, -4.807, 0.0], [0.0, 0.0, 54.0]], "atoms_Å": ["Pt -1.39 -0.80 1.00 held", "Pt 0.00 -1.60 3.27 held", "Pt -2.76 0.01 5.55", "Pt -1.34 -0.79 7.85", "Pt -2.78 1.60 1.00 held", "Pt -1.39 0.80 3.27 held", "Pt -4.14 2.40 5.54", "Pt -2.71 -3.20 7.90", "Pt 0.00 -3.21 1.00 held", "Pt -2.78 -1.60 3.27 held", "Pt -1.39 -2.41 5.57", "Pt -4.11 -0.79 7.85", "N -2.96 1.58 10.06", "C -1.99 2.30 10.91", "C -2.46 2.52 12.34", "C -1.47 3.38 13.13", "C -1.94 3.71 14.55", "C -0.97 4.61 15.31", "C -1.45 4.98 16.71", "C -0.49 5.90 17.46", "C -0.97 6.30 18.85", "C -0.00 7.22 19.59", "C -0.49 7.63 20.98", "C 0.48 8.55 21.71", "C 0.01 8.95 23.10", "C 0.98 9.87 23.84", "C 0.51 10.26 25.24", "C 1.48 11.17 25.98", "C 1.03 11.55 27.38", "C 2.02 12.45 28.12", "C 1.58 12.81 29.54", "H -3.03 0.58 10.28", "H -3.90 1.99 10.11", "H -1.80 3.27 10.40", "H -1.03 1.74 10.86", "H -3.45 3.03 12.32", "H -2.62 1.56 12.86", "H -1.30 4.32 12.58", "H -0.49 2.87 13.18", "H -2.11 2.78 15.12", "H -2.93 4.21 14.49", "H -0.79 5.53 14.73", "H 0.01 4.10 15.38", "H -1.62 4.06 17.30", "H -2.44 5.47 16.64", "H -0.31 6.81 16.85", "H 0.50 5.40 17.54", "H -1.96 6.79 18.77", "H -1.14 5.39 19.46", "H 0.98 6.72 19.67", "H 0.17 8.13 18.98", "H -1.47 8.12 20.90", "H -0.66 6.72 21.59", "H 1.47 8.05 21.79", "H 0.65 9.46 21.10", "H -0.17 8.04 23.71", "H -0.98 9.45 23.03", "H 1.15 10.78 23.24", "H 1.96 9.37 23.91", "H 0.33 9.35 25.84", "H -0.48 10.76 25.17", "H 2.47 10.67 26.03", "H 1.64 12.09 25.38", "H 0.87 10.63 27.98", "H 0.04 12.05 27.33", "H 3.00 11.95 28.15", "H 2.17 13.37 27.53", "H 1.46 11.90 30.15", "H 0.61 13.33 29.53", "H 2.31 13.46 30.04"]}, "run_times": ["rev-vdW-DF2 relaxation of a molecule in VASP, with the learned potential PET-MAD-S choosing the steps, 2 runs (58 atoms): 467 to 495 s each on 32 vCPUs (AMD EPYC).", "single points of a molecule in VASP, in rev-vdW-DF2, optB88-vdW, BEEF-vdW (58 atoms): 461 s on 32 vCPUs (AMD EPYC).", "single points of a molecule in VASP, in r²SCAN+rVV10 (58 atoms): 605 s on 32 vCPUs (AMD EPYC).", "search over packings with the learned potential PET-MAD-S and D3, 2 runs (70 to 74 atoms): 217 to 373 s each on 16 vCPUs (AMD EPYC).", "rev-vdW-DF2 relaxation in VASP, with the learned potential PET-MAD-S choosing the steps, 10 runs (70 to 144 atoms): 1,243 to 10,266 s each on 32 vCPUs (AMD EPYC, Intel Xeon).", "rev-vdW-DF2 relaxation in VASP, with the learned potential PET-MAD-S choosing the steps, 7 runs (12 to 28 atoms): 680 to 2,173 s each on 16 vCPUs (AMD EPYC).", "single points in VASP, in rev-vdW-DF2, optB88-vdW, BEEF-vdW, 4 runs (70 to 144 atoms): 1,635 to 4,959 s each on 32 vCPUs (AMD EPYC).", "single points in VASP, in r²SCAN+rVV10, 6 runs (12 to 144 atoms): 2,600 to 19,973 s each on 32 vCPUs (AMD EPYC, Intel Xeon).", "single points in VASP, in rev-vdW-DF2, with spin, 3 runs (70 to 144 atoms): 1,335 to 2,649 s each on 32 vCPUs (AMD EPYC, Intel Xeon).", "single points in VASP, in rev-vdW-DF2, optB88-vdW, BEEF-vdW, 4 runs (12 to 28 atoms): 1,770 to 3,042 s each on 16 vCPUs (AMD EPYC, Intel Xeon).", "search over packings with the learned potential PET-MAD-S and D3 (144 atoms): 748 s on 32 vCPUs (Intel Xeon)."]}